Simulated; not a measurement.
{"what": "One Ar atom of 50 eV hits bare TiN(100), along the normal, as an ion from a plasma would", "aimed_at": "point 2 of an evenly scattered sequence", "series": "Other records change one of the energy, the projectile, the angle, the aim and the surface.", "method": "Born–Oppenheimer dynamics on r²SCAN forces from plane-wave PAW DFT in VASP, at a cutoff of 400 eV, with the PAW files Ti_sv_GW, N_GW_new and Ar_GW, the Γ point, Gaussian smearing of 0.2 eV and no dipole correction. Our script moved the atoms by velocity Verlet, with a varying time step. The slab was relaxed in r²SCAN, to forces of 0.03 eV/Å, and starts at rest, with no thermal or zero-point motion. The Ar arrives as a neutral atom with 50 eV far from the surface, and stands for an ion that has been neutralised on its way in. The atoms at the slab's back are on weak springs, with friction and a mass of at least 16 daltons, so that they take up the shock as a deep solid would. Atoms over 5.3 Å to the side of the first contact have a weaker friction, which takes up what would have spread sideways, unless the projectile has touched them or they're off their sites. Spin-polarised states are tried as atoms come loose, but only for H and for those with two or more unpaired electrons when free, and not always for fast ones, which can be taken out from 1 Å beyond a bond's length. If a trial's state is lower, and the atom or group that gains the moment is loose, that gets the difference back as motion, having been pulled back by too high a state. Otherwise the difference is lost. Whatever comes clear of the slab is taken out of the cell, and its energy is corrected for the rest of its way by calculating it and the slab apart. The run ends 60 fs after the last atom had 1 eV or was on its way out, or at a limit of time or steps. It goes on for up to 510 fs after the hardest collision while a halogen, or a projectile heavier than He, is driven in and most of the energy is potential, since it may then rebound. If a bond has changed, an atom other than H is over 2 Å from its place, or the slab has gained or lost an atom, it's then relaxed with its back held, which is a sudden quench.", "surface": "The slab was cut from the bulk crystal, with 4 atomic layers. The lowest 2 are held at the bulk's places. For this impact it was repeated sideways, to 2.5 times the area and thickened by 2.1 Å of its crystal. The cell is Ti₁₀₀N₁₀₀, over 178 Å², and 8.5 Å thick. Here only 40 atoms count as its back, and the rest are free.", "known_errors": "This is one trajectory, and no yield or mean. The first collision changes smoothly with the aim and the energy, but what leaves and what damage stays can change wholly with a shift of a few tenths of an Å, as a real surface's vibrations would bring. The surface is undamaged, where one under a plasma is soon disordered. The electrons stay in their ground state, so an ion's neutralisation energy and any heating of the electrons are left out. Along the part of its path that lies no more than 1 Å outside the slab, Lindhard and Scharff's formula puts the projectile's loss to them at 1.8 eV (4% of its energy), which is only a rough guide for so slow an atom. The usual cells' sizes and frictions were tested with the learned potential NEP89 and a ZBL repulsion, on 780 impacts of Ar at 25 to 75 eV on 13 surfaces, against cells of about 800 to 1,500 atoms, which for the amorphous ones were wider but no deeper. The projectile's fate was the same in 97%, and the energy that it kept differed by a mean 0.4% of the impact's. Where either cell lost an atom off its top, both lost as many in about 70%. The counts of broken bonds differed by 28% of their mean. This sort of impact hasn't been checked against measurements.", "depths": "Depths count down from the host's top, which is the highest atom of its own elements in the slab at rest, outside any loose molecule, and are negative above that. Bonds are judged by distance.", "first_atoms_near_the_line_of_flight_in_r²SCAN": [{"atom": "N", "depth_Å": 0.0, "off_the_line_by_Å": 0.63, "bonded_to": "5 Ti", "its_shortest_bond_Å": 2.12, "Bader_charge_e": -1.77}, {"atom": "Ti", "depth_Å": 0.18, "off_the_line_by_Å": 1.49, "bonded_to": "5 N", "its_shortest_bond_Å": 1.99, "Bader_charge_e": 1.83}, {"atom": "Ti", "depth_Å": 2.18, "off_the_line_by_Å": 0.63, "bonded_to": "6 N", "its_shortest_bond_Å": 2.11, "Bader_charge_e": 1.76}, {"atom": "N", "depth_Å": 2.16, "off_the_line_by_Å": 1.49, "bonded_to": "6 Ti", "its_shortest_bond_Å": 1.99, "Bader_charge_e": -1.83}], "outcome_in_r²SCAN": "The Ar is reflected, and keeps 9.11 eV (18.2% of its energy). Nothing else leaves within 401 fs. No bond is left broken or new.", "the_trajectory_in_r²SCAN": {"fs": 401, "steps": 190, "the_projectile's_greatest_depth_Å": 1.0, "its_closest_approaches_Å": {"N": 1.42, "Ti": 1.64}, "what_came_clear": [{"what": "Ar", "through": "the top", "clear_after_fs": 207, "kinetic_energy_far_away_eV": 9.11, "degrees_from_the_normal": 22, "turned_by_degrees": 158, "cost_of_the_rest_of_its_way_when_taken_out_eV": 0.02}], "greatest_kinetic_energy_of_one_of_the_slab's_atoms_eV": {"Ti": {"in_the_trajectory": 8.34, "from_a_head-on_collision_of_two_free_atoms": 49.59}, "N": {"in_the_trajectory": 8.45, "from_a_head-on_collision_of_two_free_atoms": 38.44}}, "where_the_energy_is_at_the_end_eV": {"the_motion_of_all_that_left": 9.11, "the_motion_of_all_that_stayed": 9.93, "potential_energy": 9.47, "taken_up_by_friction": 20.95, "lost_by_the_total's_error": 0.53}, "some_steps": {"columns": ["fs", "the projectile's depth, Å", "its kinetic energy, eV", "its nearest atom, Å", "the slab's kinetic energy, eV", "the potential energy, eV"], "rows": [[0.8, -3.82, 50.03, "N 3.87", 0.0, -0.03], [5.0, -3.17, 49.98, "N 3.23", 0.0, -0.01], [9.2, -2.52, 49.54, "N 2.60", 0.0, 0.42], [13.4, -1.87, 46.63, "N 2.00", 0.11, 3.23], [17.9, -1.23, 36.5, "N 1.54", 1.81, 11.68], [23.3, -0.6, 20.85, "N 1.44", 8.03, 21.11], [24.6, -0.47, 17.54, "N 1.48", 9.85, 22.59], [31.9, 0.06, 8.09, "N 1.85", 19.88, 21.97], [93.0, 0.43, 2.02, "Ti 2.49", 11.42, 34.14], [149.4, -1.33, 3.72, "Ti 2.41", 12.91, 26.64], [174.8, -2.54, 7.74, "N 2.45", 13.8, 20.12], [204.8, -4.36, 9.13, "N 4.00", 15.44, 15.56], [245.9, null, null, null, 13.55, 14.92], [370.6, null, null, null, 10.04, 10.9]]}}, "the_hardest_collision": {"about": "The step with the greatest force on the projectile, before anything had left. Its potential energy counts from the slab at rest and the projectile far away, and is a single point in each method on r²SCAN's structures. ", "fs": 24.6, "depth_Å": -0.47, "nearest_atom": "N", "distance_Å": 1.48, "r²SCAN_force_eV_per_Å": 28.2, "the_projectile's_kinetic_energy_eV": 17.54, "potential_energy_eV": {"r²SCAN": 22.59, "r²SCAN+rVV10": 22.36, "PBEsol": 21.22, "RPBE": 23.28}, "the_methods'_spread": "2.06 eV, which is 4% of the impact's energy"}, "starting_structure": {"about": "36 atoms at and beneath the first contact, relaxed in r²SCAN. All places are in Cartesian Å, with x and y from the aim, and z from the host's top. The line of flight crosses x = y = 0 at z = 1.98.", "cell": [[12.673, 4.224, 0.0], [-4.224, 12.673, 0.0], [0.0, 0.0, 22.5]], "atoms": ["N 0.04 -0.63 0.00", "N -2.07 1.49 0.00", "N 2.15 1.49 0.00", "N -2.07 -2.74 0.00", "N 2.15 -2.74 0.00", "N 0.04 3.60 0.00", "N -4.18 -0.63 0.00", "N 4.27 -0.63 0.00", "N 0.04 -4.85 0.00", "Ti 0.04 1.49 -0.18", "Ti -2.07 -0.63 -0.18", "Ti 2.15 -0.63 -0.18", "Ti 0.04 -2.74 -0.18", "Ti -2.07 3.60 -0.18", "Ti 2.15 3.60 -0.18", "Ti -4.18 1.49 -0.18", "Ti 4.27 1.49 -0.18", "N 0.04 1.49 -2.16", "N -2.07 -0.63 -2.16", "N 2.15 -0.63 -2.16", "N 0.04 -2.74 -2.16", "N -2.07 3.60 -2.16", "N 2.15 3.60 -2.16", "N -4.18 1.49 -2.16", "Ti 0.04 -0.63 -2.18", "Ti -2.07 1.49 -2.18", "Ti 2.15 1.49 -2.18", "Ti -2.07 -2.74 -2.18", "Ti 2.15 -2.74 -2.18", "Ti 0.04 3.60 -2.18", "Ti -4.18 -0.63 -2.18", "Ti 4.27 -0.63 -2.18", "Ti 0.04 1.49 -4.26", "Ti -2.07 -0.63 -4.26", "Ti 2.15 -0.63 -4.26", "N 0.04 -0.63 -4.28"]}, "run_times": ["r²SCAN relaxation in VASP, 2 runs (200 atoms): 3,911 to 8,617 s each on 32 vCPUs (AMD EPYC).", "single points of a free atom or molecule in VASP, in several spin states (r²SCAN) (1 atoms): 32 s on 16 vCPUs (AMD EPYC).", "a leg of a r²SCAN trajectory in VASP, 7 runs (201 atoms): 8,257 to 12,567 s each on 32 vCPUs (AMD EPYC, Intel Xeon).", "single points in VASP (r²SCAN, r²SCAN+rVV10, PBEsol, RPBE), 2 runs (200 to 201 atoms): 2,329 to 2,460 s each on 32 vCPUs (AMD EPYC).", "single points of a free atom or molecule in VASP, in several spin states (r²SCAN, r²SCAN+rVV10, PBEsol, RPBE) (1 atoms): 54 s on 16 vCPUs (AMD EPYC).", "r²SCAN single point in VASP, with Bader's charges by critic2 (200 atoms): 1,158 s on 32 vCPUs (AMD EPYC)."]}